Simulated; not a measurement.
{"series": "Ordered monolayers: R–PO(OH)₂ → RPO₃H* + H*; bare GaN(10-10); 2.43 molecules per nm²", "what_changes": "the tail", "about": "These values are gathered from the members' own records, and the series may have further members that aren't given here. A pair of members is compared in the methods that have both. The methods disagree on it if two put it in opposite orders, each by more than any stated margin, and it's otherwise too close to tell if one is within that margin. Signs are counted likewise. A percentage is null where the mean size is within the margin. Agreement between methods doesn't show that they're right.", "quantities": [{"quantity": "the energy of the equation, per molecule, in eV", "methods_and_checks": ["Plane-wave PAW DFT in VASP 6.6.1, at 0 K with no vibrations. rev-vdW-DF2 relaxed the structures, and r²SCAN+rVV10, optB88-vdW and BEEF-vdW are single points on those. These calculations missed our marks against measured monolayers, as their changes of work function are off by 69 to 87%, mostly too negative, and their energies are unchecked. A second, harder search of 55 random layers found a packing over 0.1 eV lower for 3 of them, by up to 0.3 eV (16%). It moved their changes of work function, which depend strongly on the packing, by about 0.14 eV (12%) on average, and by up to 1.6 eV."], "members": [{"member": "R = ethyl", "note": "Protons moved as it relaxed. In each cell the molecules have given 4 to the face, where by the equation they give 2. The values are of the relaxed structure.", "rev-vdW-DF2": -5.2, "r²SCAN+rVV10": -5.63, "optB88-vdW": -5.43, "BEEF-vdW": -4.87}, {"member": "R = butyl", "note": "Protons moved as it relaxed. In each cell the molecules have given 4 to the face, where by the equation they give 2. The values are of the relaxed structure.", "rev-vdW-DF2": -5.35, "r²SCAN+rVV10": -5.78, "optB88-vdW": -5.65, "BEEF-vdW": -4.96}, {"member": "R = 1H,1H,2H,2H-perfluorohexyl", "note": "Protons moved as it relaxed. In each cell the molecules have given 4 to the face, where by the equation they give 2. The values are of the relaxed structure.", "rev-vdW-DF2": -5.46, "r²SCAN+rVV10": -5.97, "optB88-vdW": -5.88, "BEEF-vdW": -5.18}, {"member": "R = pentafluorophenyl", "note": "Protons moved as it relaxed. In each cell the molecules have given 4 to the face, where by the equation they give 2. The values are of the relaxed structure.", "rev-vdW-DF2": -5.41, "r²SCAN+rVV10": -5.9, "optB88-vdW": -5.75, "BEEF-vdW": -5.13}, {"member": "R = phenyl", "note": "Protons moved as it relaxed. In each cell the molecules have given 4 to the face, where by the equation they give 2. The values are of the relaxed structure.", "rev-vdW-DF2": -5.27, "r²SCAN+rVV10": -5.7, "optB88-vdW": -5.53, "BEEF-vdW": -4.95}, {"member": "R = benzyl", "note": "Protons moved as it relaxed. In each cell the molecules have given 4 to the face, where by the equation they give 2. The values are of the relaxed structure.", "rev-vdW-DF2": -5.69, "r²SCAN+rVV10": -6.18, "optB88-vdW": -6.03, "BEEF-vdW": -5.14}, {"member": "R = octyl", "note": "Protons moved as it relaxed. In each cell the molecules have given 4 to the face, where by the equation they give 2. The values are of the relaxed structure.", "rev-vdW-DF2": -5.6, "r²SCAN+rVV10": -6.02, "optB88-vdW": -6.02, "BEEF-vdW": -5.26}, {"member": "R = 1H,1H,2H,2H-perfluorodecyl", "note": "Protons moved as it relaxed. In each cell the molecules have given 4 to the face, where by the equation they give 2. The values are of the relaxed structure.", "rev-vdW-DF2": -5.69, "r²SCAN+rVV10": -6.27, "optB88-vdW": -6.34, "BEEF-vdW": -5.53}, {"member": "R = 11-aminoundecyl", "note": "Protons moved as it relaxed. In each cell the molecules have given 4 to the face, where by the equation they give 2. The values are of the relaxed structure.", "rev-vdW-DF2": -5.93, "r²SCAN+rVV10": -6.35, "optB88-vdW": -6.47, "BEEF-vdW": -5.51}, {"member": "R = 11-hydroxyundecyl", "note": "Protons moved as it relaxed. In each cell the molecules have given 4 to the face, where by the equation they give 2. The values are of the relaxed structure.", "rev-vdW-DF2": -5.87, "r²SCAN+rVV10": -6.33, "optB88-vdW": -6.43, "BEEF-vdW": -5.28}, {"member": "R = undec-10-enyl", "note": "Protons moved as it relaxed. In each cell the molecules have given 4 to the face, where by the equation they give 2. The values are of the relaxed structure.", "rev-vdW-DF2": -5.81, "r²SCAN+rVV10": -6.26, "optB88-vdW": -6.34, "BEEF-vdW": -5.33}, {"member": "R = undecyl", "note": "Protons moved as it relaxed. In each cell the molecules have given 4 to the face, where by the equation they give 2. The values are of the relaxed structure.", "rev-vdW-DF2": -5.84, "r²SCAN+rVV10": -6.27, "optB88-vdW": -6.37, "BEEF-vdW": -5.4}, {"member": "R = 12,12,12-trifluorododecyl", "note": "Protons moved as it relaxed. In each cell the molecules have given 4 to the face, where by the equation they give 2. The values are of the relaxed structure.", "rev-vdW-DF2": -5.98, "r²SCAN+rVV10": -6.4, "optB88-vdW": -6.56, "BEEF-vdW": -5.64}, {"member": "R = biphenyl-4-yl", "note": "Protons moved as it relaxed. In each cell the molecules have given 4 to the face, where by the equation they give 2. The values are of the relaxed structure.", "rev-vdW-DF2": -5.52, "r²SCAN+rVV10": -5.96, "optB88-vdW": -5.94, "BEEF-vdW": -5.17}, {"member": "R = dodecyl", "note": "Protons moved as it relaxed. In each cell the molecules have given 4 to the face, where by the equation they give 2. The values are of the relaxed structure.", "rev-vdW-DF2": -5.92, "r²SCAN+rVV10": -6.34, "optB88-vdW": -6.48, "BEEF-vdW": -5.46}, {"member": "R = octadecyl", "note": "Protons moved as it relaxed. In each cell the molecules have given 4 to the face, where by the equation they give 2. The values are of the relaxed structure.", "rev-vdW-DF2": -6.41, "r²SCAN+rVV10": -6.8, "optB88-vdW": -7.16, "BEEF-vdW": -5.99}], "agreement": {"margin": 0.1, "all methods": {"on_each_member's_sign": {"agree": 16, "disagree": 0}, "on_each_pair's_order": {"agree": 82, "disagree": 4, "too_close_to_tell": 34}}, "r²SCAN+rVV10 against rev-vdW-DF2": {"on_each_member's_sign": {"agree": 16, "disagree": 0}, "on_each_pair's_order": {"agree": 89, "disagree": 0, "too_close_to_tell": 31}, "mean_difference": -0.451, "mean_absolute_difference_as_percent_of_the_mean_size": 7.9, "mean_absolute_difference_in_changes_between_members_as_percent_of_their_mean_size": 13.4}, "optB88-vdW against rev-vdW-DF2": {"on_each_member's_sign": {"agree": 16, "disagree": 0}, "on_each_pair's_order": {"agree": 97, "disagree": 0, "too_close_to_tell": 23}, "mean_difference": -0.464, "mean_absolute_difference_as_percent_of_the_mean_size": 8.2, "mean_absolute_difference_in_changes_between_members_as_percent_of_their_mean_size": 47.2}, "BEEF-vdW against rev-vdW-DF2": {"on_each_member's_sign": {"agree": 16, "disagree": 0}, "on_each_pair's_order": {"agree": 87, "disagree": 3, "too_close_to_tell": 30}, "mean_difference": 0.384, "mean_absolute_difference_as_percent_of_the_mean_size": 6.8, "mean_absolute_difference_in_changes_between_members_as_percent_of_their_mean_size": 34.2}}}, {"quantity": "the change of work function, in eV", "methods_and_checks": ["Plane-wave PAW DFT in VASP 6.6.1, at 0 K with no vibrations. rev-vdW-DF2 relaxed the structures, and r²SCAN+rVV10, optB88-vdW and BEEF-vdW are single points on those. These calculations missed our marks against measured monolayers, as their changes of work function are off by 69 to 87%, mostly too negative, and their energies are unchecked. A second, harder search of 55 random layers found a packing over 0.1 eV lower for 3 of them, by up to 0.3 eV (16%). It moved their changes of work function, which depend strongly on the packing, by about 0.14 eV (12%) on average, and by up to 1.6 eV."], "members": [{"member": "R = ethyl", "note": "Protons moved as it relaxed. In each cell the molecules have given 4 to the face, where by the equation they give 2. The values are of the relaxed structure.", "rev-vdW-DF2": 0.45, "r²SCAN+rVV10": 0.57, "optB88-vdW": 0.47, "BEEF-vdW": 0.62}, {"member": "R = butyl", "note": "Protons moved as it relaxed. In each cell the molecules have given 4 to the face, where by the equation they give 2. The values are of the relaxed structure.", "rev-vdW-DF2": 0.5, "r²SCAN+rVV10": 0.62, "optB88-vdW": 0.52, "BEEF-vdW": 0.68}, {"member": "R = 1H,1H,2H,2H-perfluorohexyl", "note": "Protons moved as it relaxed. In each cell the molecules have given 4 to the face, where by the equation they give 2. The values are of the relaxed structure.", "rev-vdW-DF2": 1.14, "r²SCAN+rVV10": 1.26, "optB88-vdW": 1.16, "BEEF-vdW": 1.3}, {"member": "R = pentafluorophenyl", "note": "Protons moved as it relaxed. In each cell the molecules have given 4 to the face, where by the equation they give 2. The values are of the relaxed structure.", "rev-vdW-DF2": 1.76, "r²SCAN+rVV10": 1.86, "optB88-vdW": 1.78, "BEEF-vdW": 1.94}, {"member": "R = phenyl", "note": "Protons moved as it relaxed. In each cell the molecules have given 4 to the face, where by the equation they give 2. The values are of the relaxed structure.", "rev-vdW-DF2": 0.46, "r²SCAN+rVV10": 0.57, "optB88-vdW": 0.47, "BEEF-vdW": 0.62}, {"member": "R = benzyl", "note": "Protons moved as it relaxed. In each cell the molecules have given 4 to the face, where by the equation they give 2. The values are of the relaxed structure.", "rev-vdW-DF2": 0.31, "r²SCAN+rVV10": 0.4, "optB88-vdW": 0.32, "BEEF-vdW": 0.46}, {"member": "R = octyl", "note": "Protons moved as it relaxed. In each cell the molecules have given 4 to the face, where by the equation they give 2. The values are of the relaxed structure.", "rev-vdW-DF2": 0.72, "r²SCAN+rVV10": 0.84, "optB88-vdW": 0.74, "BEEF-vdW": 0.88}, {"member": "R = 1H,1H,2H,2H-perfluorodecyl", "note": "Protons moved as it relaxed. In each cell the molecules have given 4 to the face, where by the equation they give 2. The values are of the relaxed structure.", "rev-vdW-DF2": 1.27, "r²SCAN+rVV10": 1.39, "optB88-vdW": 1.29, "BEEF-vdW": 1.43}, {"member": "R = 11-aminoundecyl", "note": "Protons moved as it relaxed. In each cell the molecules have given 4 to the face, where by the equation they give 2. The values are of the relaxed structure.", "rev-vdW-DF2": 0.51, "r²SCAN+rVV10": 0.63, "optB88-vdW": 0.53, "BEEF-vdW": 0.68}, {"member": "R = 11-hydroxyundecyl", "note": "Protons moved as it relaxed. In each cell the molecules have given 4 to the face, where by the equation they give 2. The values are of the relaxed structure.", "rev-vdW-DF2": 1.77, "r²SCAN+rVV10": 1.88, "optB88-vdW": 1.8, "BEEF-vdW": 1.93}, {"member": "R = undec-10-enyl", "note": "Protons moved as it relaxed. In each cell the molecules have given 4 to the face, where by the equation they give 2. The values are of the relaxed structure.", "rev-vdW-DF2": 0.93, "r²SCAN+rVV10": 1.05, "optB88-vdW": 0.95, "BEEF-vdW": 1.1}, {"member": "R = undecyl", "note": "Protons moved as it relaxed. In each cell the molecules have given 4 to the face, where by the equation they give 2. The values are of the relaxed structure.", "rev-vdW-DF2": 0.52, "r²SCAN+rVV10": 0.62, "optB88-vdW": 0.54, "BEEF-vdW": 0.68}, {"member": "R = 12,12,12-trifluorododecyl", "note": "Protons moved as it relaxed. In each cell the molecules have given 4 to the face, where by the equation they give 2. The values are of the relaxed structure.", "rev-vdW-DF2": 0.99, "r²SCAN+rVV10": 1.11, "optB88-vdW": 1.02, "BEEF-vdW": 1.14}, {"member": "R = biphenyl-4-yl", "note": "Protons moved as it relaxed. In each cell the molecules have given 4 to the face, where by the equation they give 2. The values are of the relaxed structure.", "rev-vdW-DF2": 1.1, "r²SCAN+rVV10": 1.23, "optB88-vdW": 1.12, "BEEF-vdW": 1.25}, {"member": "R = dodecyl", "note": "Protons moved as it relaxed. In each cell the molecules have given 4 to the face, where by the equation they give 2. The values are of the relaxed structure.", "rev-vdW-DF2": 0.6, "r²SCAN+rVV10": 0.71, "optB88-vdW": 0.62, "BEEF-vdW": 0.77}, {"member": "R = octadecyl", "note": "Protons moved as it relaxed. In each cell the molecules have given 4 to the face, where by the equation they give 2. The values are of the relaxed structure.", "rev-vdW-DF2": 0.68, "r²SCAN+rVV10": 0.8, "optB88-vdW": 0.7, "BEEF-vdW": 0.83}], "agreement": {"margin": 0.3, "all methods": {"on_each_member's_sign": {"agree": 16, "disagree": 0}, "on_each_pair's_order": {"agree": 73, "disagree": 0, "too_close_to_tell": 47}}, "r²SCAN+rVV10 against rev-vdW-DF2": {"on_each_member's_sign": {"agree": 16, "disagree": 0}, "on_each_pair's_order": {"agree": 73, "disagree": 0, "too_close_to_tell": 47}, "mean_difference": 0.114, "mean_absolute_difference_as_percent_of_the_mean_size": 13.3, "mean_absolute_difference_in_changes_between_members_as_percent_of_their_mean_size": 2.1}, "optB88-vdW against rev-vdW-DF2": {"on_each_member's_sign": {"agree": 16, "disagree": 0}, "on_each_pair's_order": {"agree": 73, "disagree": 0, "too_close_to_tell": 47}, "mean_difference": 0.02, "mean_absolute_difference_as_percent_of_the_mean_size": 2.3, "mean_absolute_difference_in_changes_between_members_as_percent_of_their_mean_size": 0.9}, "BEEF-vdW against rev-vdW-DF2": {"on_each_member's_sign": {"agree": 16, "disagree": 0}, "on_each_pair's_order": {"agree": 73, "disagree": 0, "too_close_to_tell": 47}, "mean_difference": 0.162, "mean_absolute_difference_as_percent_of_the_mean_size": 19.0, "mean_absolute_difference_in_changes_between_members_as_percent_of_their_mean_size": 2.2}}}]}